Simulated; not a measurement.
{"series": "Interstitial S at the 1/2⟨111⟩ 71° mixed dislocation in bcc elements", "what_changes": "the host", "about": "These values are gathered from the members' own records, and the series may have further members that aren't given here. A pair of members is compared in the methods that have both. The methods disagree on it if two put it in opposite orders, each by more than any stated margin, and it's otherwise too close to tell if one is within that margin. Signs are counted likewise. A percentage is null where the mean size is within the margin. Agreement between methods doesn't show that they're right.", "quantities": [{"quantity": "the binding energy at the best place found, in eV (positive for attraction)", "methods_and_checks": ["Plane-wave PAW DFT, on periodic arrays of dislocations 1 to 4 nm apart. PBEsol relaxed the structures, or RPBE those of Fe, Co and Ni, and the other methods are single points. This kind of calculation narrowly missed its check against measurements. r²SCAN gave 9 of 13 bindings within a factor of 1.5 (median error 18%), while H in Al, N in Fe, O in Ta and Ag in Al were 36 to 70% too weak. Differences between like cases had 13 of 16 signs right, but a median error of 53%, where 50% was allowed. That covers only the hosts Al, Fe, Ni, Cu, Ag, Ta and W."], "members": [{"member": "Nb", "PBEsol": 1.37, "r²SCAN": 1.18, "RPBE": 1.22}, {"member": "Mo", "PBEsol": 4.75, "r²SCAN": 4.81, "RPBE": 4.45}, {"member": "Ta", "PBEsol": 1.59, "r²SCAN": 1.44, "RPBE": 1.42}, {"member": "W", "PBEsol": 6.2, "r²SCAN": 6.31, "RPBE": 5.88}], "agreement": {"margin": 0.03, "all methods": {"on_each_member's_sign": {"agree": 4, "disagree": 0}, "on_each_pair's_order": {"agree": 6, "disagree": 0}}, "r²SCAN against PBEsol": {"on_each_member's_sign": {"agree": 4, "disagree": 0}, "on_each_pair's_order": {"agree": 6, "disagree": 0}, "mean_difference": -0.0425, "mean_absolute_difference_as_percent_of_the_mean_size": 3.7, "mean_absolute_difference_in_changes_between_members_as_percent_of_their_mean_size": 6.3}, "RPBE against PBEsol": {"on_each_member's_sign": {"agree": 4, "disagree": 0}, "on_each_pair's_order": {"agree": 6, "disagree": 0}, "mean_difference": -0.235, "mean_absolute_difference_as_percent_of_the_mean_size": 6.8, "mean_absolute_difference_in_changes_between_members_as_percent_of_their_mean_size": 3.6}}}]}